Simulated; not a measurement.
{"formula": "YHf3", "space_group": "P6_3/mmc", "property": "orbital make-up of the electronic states", "method": {"name": "r²SCAN, with Löwdin's projections of the states", "program": "our DFT code", "known_error": "In our tests on 61 crystals, our DFT code and VASP agreed within 0.05 eV on a centre and 1 point on a share nine times in ten, but another choice of orbitals often changes a share by 10 to 60% of itself, and typically moves a centre by 0.1 eV, or by 0.3 for an early metal's d and 0.7 for a metal's p."}, "notes": ["Our DFT code projects the states on free atoms' orbitals, made orthogonal by Löwdin's method, and our own script averages over energy, so counts and shares are approximate.", "A shell's centre is the mean energy of the middle 80% of its filled states, over all its element's atoms, and its marks are the means around their 10% and 90% points. Its count includes its share of the bonds, so a formally empty shell has one too.", "Energies are from the Fermi level, and states are counted down to −17 eV. A shell may have gaps between its marks, so its centre is a mean and needn't be a level. Weight in a distant band can pull a mark far out, and the centre too.", "Densities of states are of both spins, and are converged to about 5%, except beside narrow peaks and in dips. Those at the Fermi level are averaged over about 0.1 eV, so beside a steep edge they take in its tail.", "The rest of the states lies in shells that aren't named, such as most elements' outer s, or in no orbital, as between the atoms. Most metals' empty p shells aren't projected on, so their neighbours' counts and shares take in part of that weight.", "The d shell of Y is wide enough to take in part of the neighbours' states, so its weight in the filled states and at the Fermi level can be too high.", "These states are calculated without spin–orbit coupling, which would split Hf 5d."], "structure": {"cell": {"a": 6.627, "c": 5.132}, "sites": [["Y", "2c", "1/3", "2/3", 0.25], ["Hf", "6h", 0.8406, 0.6812, 0.25]], "relaxed_in": "r²SCAN", "starting_structure": "a guess, made by putting other elements into another crystal's structure, and relaxing or resizing it with learned potentials"}, "values": {"filled_shells": {"Y 4d": {"electrons_per_atom": 2.3, "centre_eV": -1.5, "lower_mark_eV": -3.2, "upper_mark_eV": -0.4}, "Hf 5d": {"electrons_per_atom": 3.0, "centre_eV": -1.35, "lower_mark_eV": -2.9, "upper_mark_eV": -0.3}}, "states_at_the_fermi_level_per_eV_per_atom": 0.73, "mean_states_per_eV_per_atom_in_ranges_from_the_fermi_level": {"−1.5 to 0 eV": 1.18, "−0.3 to 0 eV": 0.86, "0 to 0.3 eV": 0.72, "0 to 1.5 eV": 1.15}, "shares_at_the_fermi_level_percent": {"Hf 5d": 76, "Y 4d": 14, "the rest": 10}, "states_at_the_fermi_level_per_eV_per_atom_of_its_element": {"Y 4d": 0.41, "Hf 5d": 0.74}}, "ground_state": {"method": "r²SCAN", "program": "our DFT code", "energy_above_hull_meV_per_atom": 116, "magnetic_order": "none"}, "notes_on_the_results": {"notes": ["Within 1.5 eV of the Fermi level the density of states, per eV and atom and averaged over about 0.1 eV, is highest (1.77) at +0.95 eV. Within 1.5 eV of the Fermi level it is lowest (0.69) at +0.25 eV."]}, "run_times": {"this_property": ["Our DFT code, r²SCAN single point with density of states (8 atoms, 252 k-points, 1,872-point k-mesh for the density of states): 95 s on 4 vCPUs (Intel Xeon)."]}}